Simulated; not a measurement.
{"formula": "ScPaS3", "space_group": "Cmcm", "property": "Bader charges", "method": {"name": "r²SCAN, with Bader's analysis of the density", "program": "our DFT code", "known_error": "In our tests on over 100 crystals, our DFT code's and VASP's mean charges of an element differed by 0.01 e in the median, and by about 0.3 e at most, in perchlorates, where our DFT code's match a calculation with all the electrons."}, "notes": ["Sites are numbered by element in the order of the structure's list, and are given only where an element's atoms differ by 0.05 e or more.", "A Bader charge is not an oxidation state: in a salt it's usually smaller, and in an alloy it also counts how the atoms share the space.", "Our own script averages the atoms' charges, and gives any maximum of the density on a bond between two like atoms of a non-metal or metalloid to those atoms.", "The values leave out spin–orbit coupling.", "The remaining notes are on the crystal's structure and ground state.", "Few compounds of Pa have been made, so a missing competing phase is likelier than usual.", "A partly filled 5f shell has several states in r²SCAN, and a calculation can end in one that is up to 0.1 eV per atom above the lowest, with another gap and another ranking of the magnetic orders.", "r²SCAN puts the filled 5f levels of protactinium too high and the empty ones too low, so the real gap may be much wider than r²SCAN's.", "The ground state's two gaps alone don't show whether spin–orbit coupling has inverted the bands.", "r²SCAN can choose the wrong magnetic order, or give one to a crystal that really has none."], "caution": "The crystal's structure or ground state is in some doubt; see the notes after the results.", "values": {"mean_charges_e": {"Sc": 1.79, "Pa": 2.08, "S": -1.29}, "charges_of_unlike_sites_e": {"S1": -1.25, "S2": -1.31}, "mean_basin_volumes_Å3": {"Sc": 10.2, "Pa": 20.1, "S": 24.8}}, "structure": {"cell": {"a": 3.746, "b": 12.155, "c": 9.216}, "sites": [["Sc", "4a", 0, 0, 0], ["Pa", "4c", 0, 0.2473, 0.25], ["S", "4c", 0, 0.9159, 0.25], ["S", "8f", 0, 0.359, 0.5625]], "relaxed_in": "r²SCAN", "starting_structure": "a guess, made by putting other elements into another crystal's structure, and relaxing or resizing it with learned potentials"}, "ground_state": {"method": "r²SCAN", "program": "our DFT code", "energy_above_hull_meV_per_atom": 0, "magnetic_order": "antiferromagnetic"}, "notes_on_the_results": {"notes": ["The remaining notes are on the crystal's structure and ground state.", "The ground state's moments on protactinium are the spins alone, without the orbital moments that spin–orbit coupling brings. The real moments on protactinium, and their order, may be quite different, or they may vanish."]}, "run_times": {"this_property": ["Our DFT code, r²SCAN single point with Bader charges (10 atoms, 180 k-points, spin-polarised): 3.2 min on 4 vCPUs (Intel Xeon)."]}}